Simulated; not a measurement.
{"formula": "Fr2PtH4", "space_group": "I4/mmm", "property": "effective masses", "method": {"name": "r²SCAN+rVV10 without spin–orbit coupling or phonons, as the bare bands' conductivity masses, averaged over each edge's carriers at 300 K", "program": "The DFT code and BoltzTraP2 26.3.1"}, "notes": ["A carrier's mass is the harmonic mean over directions.", "The distance to the next band is the least at one k-point, among the states within 0.1 eV of the edge.", "Spin–orbit coupling on its heavy atoms can change the masses markedly.", "Values are capped at 50 mₑ. A heavier mass is only rough, and the interpolation's noise can make it far too light.", "Coordinates of k are in the reciprocal axes of the conventional cell.", "The remaining notes are on the crystal's structure and ground state.", "Nearly all the compounds of Fr from which the hull is built are copies of like elements' compounds, so a missing competing phase is likelier than usual.", "The gap in r²SCAN+rVV10 is typically 20 to 30% too narrow, by our tests.", "With spin–orbit coupling a gap in r²SCAN+rVV10 is usually too narrow, so it needn't be nearer the real one than the gap without."], "caution": "Some of these results are doubtful; see the notes after them.", "values": {"electron_mass_mₑ": 0.49, "electron_masses_by_direction_mₑ": {"in the ab plane": 0.39, "along c": 1.0}, "electron_density_of_states_mass_mₑ": 0.83, "effective_density_of_conduction_states_at_300_K_per_cm3": 1.9e+19, "conduction_bottom_at": "near k = (0, 0, 0.69)", "distance_to_the_next_conduction_band_eV": 1.24, "hole_mass_mₑ": 6.0, "hole_masses_by_direction_mₑ": {"in the ab plane": 4.0, "along c": "over 50"}, "hole_density_of_states_mass_mₑ": 11, "effective_density_of_valence_states_at_300_K_per_cm3": 8.6e+20, "valence_top_at": "zone-boundary point k = (0.5, 0.5, 0.5)", "distance_to_the_next_valence_band_eV": 0.27}, "structure": {"cell": {"a": 6.221, "c": 8.878}, "sites": [["Fr", "4d", 0, 0.5, 0.25], ["Pt", "2a", 0, 0, 0], ["H", "8h", 0.1875, 0.1875, 0]], "relaxed_in": "r²SCAN+rVV10", "starting_structure": "a guess, made by putting other elements into another crystal's structure, with its cell estimated from like compounds, by learned potentials and a fit to DFT's volumes"}, "ground_state": {"method": "r²SCAN+rVV10", "program": "dft", "energy_above_hull_meV_per_atom": 6, "magnetic_order": "none"}, "notes_on_the_results": {"notes": ["Holes, whose edge lies at the zone-boundary point k = (0.5, 0.5, 0.5): 4.02 mₑ in the ab plane and 500 along c, with a harmonic mean of 6.00. Their density-of-states mass, with all bands and valleys, is 10.5 mₑ. At the edge's own wavevector, the next band lies 0.39 eV lower. Among the states within 0.1 eV of the edge, that vertical distance falls to about 0.27 eV.", "The remaining notes are on the crystal's structure and ground state.", "The crystal lies 6 meV per atom above another structure of this formula, one built by analogy with a form of Cs₂PtH₄, in space group P4_2/mnm."], "on_the_method": {"known_error": "We have no test on bands as narrow as its holes', whose masses depend strongly on the functional, and whose real carriers often hop as small polarons, while in our tests the electrons' masses of 12 semiconductors were 8% off HSE06's."}}, "run_times": {"this_property": ["r²SCAN+rVV10 single point with band energies, 4 runs (7 atoms, 75 k-points): from 12 s (bands at 1 k-point) to 20 s (bands at 112 k-points) on 4 vCPUs (Intel Xeon), summing to 61 s.", "r²SCAN+rVV10 single point with band energies, 3 runs (7 atoms, 75 k-points): from 12 s to 19 s (both of those: bands at 320 k-points) on 16 vCPUs (Intel Xeon), summing to 45 s.", "BoltzTraP2, band interpolation and Boltzmann transport (7 atoms, 6 bands, 369 irreducible k-points): 16 s on 4 vCPUs (AMD EPYC).", "Together these used 17 vCPU-minutes."]}}